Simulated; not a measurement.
{"formula": "Ba2IrO4", "space_group": "I4_1/acd", "property": "Bader charges", "method": {"name": "r²SCAN, with Bader's analysis of the density", "program": "our DFT code", "known_error": "In our tests on over 100 crystals, our DFT code's and VASP's mean charges of an element differed by 0.01 e in the median, and by about 0.3 e at most, in perchlorates, where our DFT code's match a calculation with all the electrons."}, "notes": ["Sites are numbered by element in the order of the structure's list, and are given only where an element's atoms differ by 0.05 e or more.", "A Bader charge is not an oxidation state: in a salt it's usually smaller, and in an alloy it also counts how the atoms share the space.", "Our own script averages the atoms' charges, and gives any maximum of the density on a bond between two like atoms of a non-metal or metalloid to those atoms.", "Electrons between the atoms, as in an electride, count as an atom's unless the density has a maximum there.", "The values leave out spin–orbit coupling.", "The remaining notes are on the crystal's structure and ground state.", "Without a U, r²SCAN can turn an insulating oxide or halide with moments into a metal.", "The magnetic orders were compared without spin–orbit coupling, which is strong on Ir, and can change which is lowest.", "r²SCAN can give a metal moments that are too large, or that the real one lacks, and can choose the wrong order."], "caution": "The crystal's structure or ground state is in some doubt; see the notes after the results.", "structure": {"origin_choice": 2, "cell": {"a": 5.668, "c": 26.893}, "sites": [["Ba", "16d", 0, 0.25, 0.052], ["Ir", "8a", 0, 0.25, 0.375], ["O", "16d", 0, 0.25, 0.2983], ["O", "16f", 0.226, 0.476, 0.125]], "relaxed_in": "r²SCAN", "starting_structure": "a guess, made by putting other elements into another crystal's structure, and relaxing or resizing it with learned potentials"}, "values": {"mean_charges_e": {"Ba": 1.55, "Ir": 1.71, "O": -1.2}, "charges_of_unlike_sites_e": {"O1": -1.27, "O2": -1.13}, "mean_basin_volumes_Å3": {"Ba": 22.7, "Ir": 11.9, "O": 12.7}}, "ground_state": {"method": "r²SCAN", "program": "our DFT code", "energy_above_hull_meV_per_atom": 12, "magnetic_order": "ferromagnetic", "kind_of_order_is_decided_in_this_method": false}, "notes_on_the_results": {"notes": ["The remaining notes are on the crystal's structure and ground state.", "The magnetic order is undecided, since the lowest states are too close to rank with confidence.", "Spin–orbit coupling takes the ground state's largest spin moment from 0.46 to 0.29 μB."]}, "run_times": {"this_property": ["Our DFT code, r²SCAN single point with Bader charges (28 atoms, 200 k-points, spin-polarised): 51 s on 16 vCPUs (AMD EPYC)."]}}